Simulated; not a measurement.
{"formula": "TlGdP2Se6", "space_group": "P2_1", "property": "Bader charges", "method": {"name": "r²SCAN+rVV10, with Bader's analysis of the density", "program": "our DFT code", "known_error": "In our tests on over 100 crystals, our DFT code's and VASP's mean charges of an element differed by 0.01 e in the median, and by about 0.3 e at most, in perchlorates, where our DFT code's match a calculation with all the electrons."}, "notes": ["Sites are numbered by element in the order of the structure's list, and are given only where an element's atoms differ by 0.05 e or more.", "A Bader charge is not an oxidation state: in a salt it's usually smaller, and in an alloy it also counts how the atoms share the space.", "Our own script averages the atoms' charges, and gives any maximum of the density on a bond between two like atoms of a non-metal or metalloid to those atoms.", "The values leave out spin–orbit coupling.", "The remaining notes are on the crystal's structure and ground state.", "The gap in r²SCAN+rVV10 is typically 20 to 30% too narrow, by our tests.", "r²SCAN+rVV10 can choose the wrong magnetic order, or give one to a crystal that really has none."], "caution": "The crystal's structure or ground state is in some doubt; see the notes after the results.", "values": {"mean_charges_e": {"Tl": 0.61, "Gd": 1.87, "P": 0.42, "Se": -0.55}, "charges_of_unlike_sites_e": {"P1": 0.39, "P2": 0.45, "Se1": -0.49, "Se2": -0.52, "Se3": -0.61, "Se4": -0.44, "Se5": -0.62, "Se6": -0.63}, "mean_basin_volumes_Å3": {"Tl": 29.5, "Gd": 17.8, "P": 14.7, "Se": 30.7}}, "structure": {"cell": {"a": 6.781, "b": 7.578, "c": 10.146, "beta": 90.79}, "sites": [["Tl", "2a", 0.1849, 0, 0.492], ["Gd", "2a", 0.2867, 0.7791, 0.9979], ["P", "2a", 0.187, 0.2869, 0.8218], ["P", "2a", 0.3113, 0.5064, 0.7], ["Se", "2a", 0.0901, 0.692, 0.261], ["Se", "2a", 0.098, 0.7161, 0.7286], ["Se", "2a", 0.132, 0.41, 0.0167], ["Se", "2a", 0.3499, 0.411, 0.5042], ["Se", "2a", 0.4246, 0.0873, 0.8253], ["Se", "2a", 0.4272, 0.0878, 0.1782]], "relaxed_in": "r²SCAN+rVV10", "starting_structure": "a guess, made by putting other elements into another crystal's structure, and relaxing or resizing it with learned potentials"}, "ground_state": {"method": "r²SCAN+rVV10", "program": "our DFT code", "energy_above_hull_meV_per_atom": 0, "magnetic_order": "ferromagnetic", "kind_of_order_is_decided_in_this_method": false}, "notes_on_the_results": {"notes": ["The remaining notes are on the crystal's structure and ground state.", "The magnetic order is undecided, since the lowest states are too close to rank with confidence."]}, "run_times": {"this_property": ["Our DFT code, r²SCAN+rVV10 single point with Bader charges (20 atoms, 72 k-points, spin-polarised): 3.5 min on 16 vCPUs (Intel Xeon)."]}}